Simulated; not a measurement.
{"formula": "BaAl2GeS6", "space_group": "P1", "property": "lattice thermal conductivity", "of": {"temperature_K": 300}, "method": {"name": "the phonons' Boltzmann equation with three-phonon, four-phonon and isotope scattering, and wave-like tunnelling between branches, on forces from r²SCAN", "program": "The DFT code, phono3py 4.13 and FourPhonon 1.3, with our own scripts for the force constants", "known_error": "In our test of r²SCAN near 300 K on 44 crystals that are bonded in three dimensions, it lay typically 13% above single crystals' measured values and 50% above polycrystals', and one in ten was off by a factor of 2."}, "notes": ["The crystal is taken as perfectly ordered, and any mixing of its elements on one kind of site, as in a solid solution, would usually lower the conductivity, and greatly if their masses differ widely.", "The conductivity is a mean over directions, for the perfect lattice as it is at 0 K, whether or not that survives to this temperature.", "The force constants were fitted to the forces in 296 randomly displaced supercells, with Born charges found by perturbation theory with r²SCAN.", "The strongest bonds set the cubic forces' share, which says little of a loosely held atom.", "The carriers' medians are weighted by the heat that each mode carries, and that of the free path needn't be the product of the other two. These medians follow whichever modes still carry the heat, so more scattering can raise them.", "Branches are counted from the lowest at each wavevector.", "The phonons' mesh has 1,089 wavevectors, and a listed mode's share of the heat is that of all its equivalent wavevectors together. The modes nearest Γ also stand for the longer waves that the mesh misses, so their shares, and those of the lowest frequencies, depend on the mesh.", "Tunnelling between branches is in the conductivity, and is left out of the shares of the heat and of the medians.", "Wavevectors q are in the reciprocal axes of the conventional cell.", "The remaining notes are on the crystal's structure and ground state.", "The gap in r²SCAN is typically 20 to 30% too narrow, by our tests."], "structure": {"cell": {"a": 6.237, "b": 6.273, "c": 6.379, "alpha": 99.54, "beta": 102.23, "gamma": 99.3}, "sites": [["Ba", "1a", 0, 0, 0], ["Al", "1a", 0.2039, 0.4771, 0.5888], ["Al", "1a", 0.4669, 0.6142, 0.1742], ["Ge", "1a", 0.6193, 0.1909, 0.4481], ["S", "1a", 0.1377, 0.5661, 0.2599], ["S", "1a", 0.2957, 0.1409, 0.5404], ["S", "1a", 0.4289, 0.7396, 0.8628], ["S", "1a", 0.5686, 0.2819, 0.1229], ["S", "1a", 0.7464, 0.8777, 0.4145], ["S", "1a", 0.8879, 0.4154, 0.7156]], "relaxed_in": "r²SCAN", "starting_structure": "a guess, made by putting other elements into another crystal's structure, and relaxing or resizing it with learned potentials"}, "values": {"conductivity_W_per_m_K": 1.0, "conductivity_by_axis_W_per_m_K": {"a": 1.0, "b": 1.0, "c": 1.0}, "principal_conductivities_W_per_m_K": [0.94, 1.0, 1.1], "isotopically_pure_conductivity_W_per_m_K": 1.0, "conductivity_in_100_nm_grains_W_per_m_K": 0.84, "conductivity_by_axis_within_one_100_nm_grain_W_per_m_K": {"a": 0.82, "b": 0.82, "c": 0.86}, "frequency_below_which_heat_is_carried_in_100_nm_grains_cm-1": {"50%": 50, "90%": 228}, "percent_of_heat_by_the_lowest_three_branches_in_100_nm_grains": 52, "lattice_thermal_diffusivity_mm2_per_s": 0.67, "isochoric_heat_capacity_MJ_per_m3_K": 1.53, "heat_carriers": {"median_free_path_nm": 11, "median_speed_km_per_s": 1.9, "median_lifetime_ps": 5.2, "percent_of_heat_capacity_that_carries_half_the_heat": 0.83}, "frequency_below_which_heat_is_carried_cm-1": {"50%": 38, "90%": 210}, "percent_of_heat_by_frequency_cm-1": {"0 to 50": 59, "50 to 100": 14, "100 to 150": 6, "150 to 200": 9, "200 to 250": 4, "250 to 300": 0, "300 to 350": 2, "350 to 400": 1, "over 400": 5}, "percent_of_heat_by_branch": {"1": 20, "2": 19, "3": 22, "4": 5, "5": 5, "6": 2, "7 to 30": 28}, "modes_that_carry_the_most_heat": [{"branch": 3, "at": "q = (0, 1/11, 0)", "equivalent_wavevectors": 2, "frequency_cm-1": 24, "speed_km_per_s": 4.6, "lifetime_ps": 24, "percent_of_heat": 3.0}, {"branch": 3, "at": "q = (1/11, 0, 0)", "equivalent_wavevectors": 2, "frequency_cm-1": 24, "speed_km_per_s": 4.5, "lifetime_ps": 20, "percent_of_heat": 2.5}, {"branch": 3, "at": "q = (0, 0, 1/9)", "equivalent_wavevectors": 2, "frequency_cm-1": 27, "speed_km_per_s": 4.2, "lifetime_ps": 16, "percent_of_heat": 2.1}, {"branch": 3, "at": "q = (1/11, 0, −1/9)", "equivalent_wavevectors": 2, "frequency_cm-1": 27, "speed_km_per_s": 4.0, "lifetime_ps": 18, "percent_of_heat": 1.9}, {"branch": 2, "at": "q = (1/11, −1/11, 0)", "equivalent_wavevectors": 2, "frequency_cm-1": 17, "speed_km_per_s": 2.9, "lifetime_ps": 34, "percent_of_heat": 1.8}, {"branch": 1, "at": "q = (0, 1/11, −1/9)", "equivalent_wavevectors": 2, "frequency_cm-1": 12, "speed_km_per_s": 2.1, "lifetime_ps": 49, "percent_of_heat": 1.5}, {"branch": 2, "at": "q = (1/11, 0, −1/9)", "equivalent_wavevectors": 2, "frequency_cm-1": 19, "speed_km_per_s": 2.9, "lifetime_ps": 24, "percent_of_heat": 1.4}, {"branch": 3, "at": "q = (0, 1/11, −1/9)", "equivalent_wavevectors": 2, "frequency_cm-1": 31, "speed_km_per_s": 4.1, "lifetime_ps": 12, "percent_of_heat": 1.3}], "heat_capacity_weighted_anharmonic_linewidth_percent_of_frequency": 2.6, "cubic_forces_at_classical_thermal_displacements_percent_of_harmonic": 16, "four_phonon_percent_of_heat_carrying_phonons_scattering": 13, "tunnelling_percent_of_conductivity": 14}, "ground_state": {"method": "r²SCAN", "program": "dft", "energy_above_hull_meV_per_atom": 6, "magnetic_order": "none"}, "notes_on_the_results": {"notes": ["The direction of the lowest principal value lies 40° from b.", "The conductivity would be 14% higher without four-phonon scattering, and unchanged in the relaxation-time approximation.", "Our own correction for the longest sound waves, which phono3py's mesh samples poorly, gives 12% of the conductivity.", "The grains' walls are taken to scatter every phonon. The conductivity in grains includes 0.14 W/(m K) of tunnelling, which was calculated again with the walls' scattering added to the modes' widths. The values by axis within one grain include tunnelling.", "Tunnelling isn't calculated again for the mean values without four-phonon scattering and with one isotope of each element, but is held at 0.14 W/(m K).", "By the fitted force constants, the lowest optical mode at Γ is 54 cm⁻¹, moving the atoms mostly along b, with 69% of its kinetic energy on Ba, 17% on S and 10% on Ge; and the lowest mode of the waves that double the cell, at q = (0, 0, 1/2), is 33 cm⁻¹, moving the atoms mostly along a, with 62% of its kinetic energy on Ba, 22% on S and 11% on Ge. Under 40 cm⁻¹ the fit can be off by tens of cm⁻¹, and can hide a weak instability. A mode can be low because its atoms are heavy, so these shares needn't show which atom is held most loosely.", "A separate calculation of its harmonic spectrum, by frozen waves, found no imaginary mode at its own wavevectors."]}, "run_times": {"this_property": ["Drawing of randomly displaced supercells: 3 s on 4 vCPUs (AMD EPYC).", "r²SCAN single point, 182 runs: from 4 s (40 atoms, 9 k-points) to 16 s (50 atoms, 16 k-points) on 16 vCPUs (AMD EPYC), summing to 28 min.", "r²SCAN single point, 118 runs: from 13 s (30 atoms, 2×2×2 k-mesh) to 29 s (30 atoms, 12 k-points) on 4 vCPUs (AMD EPYC), summing to 36 min.", "r²SCAN DFPT permittivity and Born charges with their ground state (10 atoms, 48 k-points, further k-points of its own for the field's response): 22 s on 16 vCPUs (AMD EPYC).", "phono3py and FourPhonon, phonon Boltzmann transport with three-phonon scattering and randomly sampled four-phonon processes, after a fit of force constants to given forces (10 atoms, 1,089 three-phonon q-points): 18 min on 16 vCPUs (AMD EPYC).", "Together these used 15 vCPU-hours."]}}